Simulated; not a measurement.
{"film": "amorphous In–Sn oxide (In:Sn = 1:1)", "defect": "one H in an oxygen vacancy", "series": "Single H atoms in oxygen vacancies in amorphous In–Sn oxide (In:Sn = 1:1), from site to site", "method": "Plane-wave PAW DFT in our DFT code, at the one k-point (¼, ¼, ¼) and at the film's own fixed lattice. r²SCAN found the structures, with the middle of a smooth cutoff at 330 eV in the searches and then at 540 eV. HSE06, DD-PBE0 and HISS are single points at those structures, at 510 eV. DD-PBE0 has 1/ε∞ = 0.252 of exact exchange, by the film's calculated ε∞, and HISS is a double range-separated hybrid. An even number of electrons was relaxed without spin, and then tested for a lower magnetic state in r²SCAN, but in the hybrids only at saddles with a narrow gap. \"HSE06, relaxed\" is no single point, but has each structure converged again in HSE06. At each charge DFT relaxed starting structures about the site, and for a full shell that stayed there a learned potential proposed more. The lowest form at the site was taken, which needn't be the lowest in the cell. Where hops were searched, it then settled, step by step, into any lower minimum that it reaches with its electrons kept, either over less than 0.2 eV or, if that minimum is no hop away, by a way no higher than its lowest hop. Values are for the settled form unless they say otherwise. Only forms with the H on metal were searched, and a hydroxyl beside trapped electrons may lie lower, as one did by 1.1 eV in r²SCAN in a cell of amorphous SnO₂. Further electrons count as the defect's if a metal within 4.2 Å of the H has a good share of them, so their trap may be a new bond beside it. Some starts at −1 moved metals, an O or the H by 1 to 3 Å to make room for one, and how fast such a form arises is unknown. The learned potential followed up only the first round of those starts, and only where that gave a new or lower form. A hop moves an O or H by over 1.5 Å to another site, or changes what an H is bonded to. It keeps any trapped electrons at every minimum and saddle on its way, and in r²SCAN has a barrier back of at least 0.15 eV. Its barrier is r²SCAN's highest saddle over the start, with no zero-point energy or correction for images. Where it has several, those within 0.1 eV of that one were tested too, and some lower ones, as where its prefactor is large. Its rate adds the waiting time over any of them that lengthens the wait by a quarter or more in some method. An untested one may still be the slowest. A rate is along that one way, and counts no time in any minimum but the start. A hop's end may fall further. A single hop may be undone, so these aren't the activation energies of diffusion. Climbing-image nudged elastic bands (NEBs) ran towards the likeliest neighbouring minima. A saddle was sought at each hump, and any that converged was relaxed down both sides, until saddles, or NEBs with no hump, joined the two ends, or a few rounds had run. The lowest hops found are given, with each sort of end in turn. Rates are from harmonic transition-state theory with quantum modes and no thermal expansion, times Skodje and Truhlar's tunnelling factor for a parabolic barrier. A prefactor is one saddle's rate divided by exp(−barrier/kT), so it includes the zero-point energy, which the barrier leaves out. Every method's rate has r²SCAN's prefactor, in which any other mode within 15 cm⁻¹ of zero counts as 15. The modes are the whole cell's, at the lower cutoff. Structures and charges are r²SCAN's. A metal counts as bonded to O and to H within 2.65 and 2.45 Å for In and 2.6 and 2.35 Å for Sn. A bond to O is broken or made if it passes that by 0.15 Å on both sides. Coordinates are in Å from the O, the vacant site, the H or the middle of two H.", "film's_making": "The film is modelled by 6 cubic and periodic cells of 154 atoms, with no surface and no hydrogen of their own. They're fully oxidised (In at +3, Sn at +4), so no cation dopes them, and they have no carriers. A learned potential cooled each from a melt, at 30 K/ps from 1,900 to 700 K, at no pressure. Its cations began mixed at random, and cells so small can't show whether they would separate. 1 more of this film's cells was dropped for beginning to crystallise. r²SCAN relaxed the cells to zero pressure, though a cube keeps a shear stress, mostly of 1 to 2 GPa, and aged them: it put a vacancy (neutral, and +2) or a proton at each O, or a hydride beside each metal atom, relaxed, undid that and relaxed again, and kept forms that were over 0.04 eV lower with no O–O or metal–metal bond. A wider search can still find lower ones. A sputtered or ALD film isn't made so, and its structure may differ.", "known_errors": "A random sample of defects was repeated, across some tens of amorphous oxides of In or Sn with various other cations. At the same structures, 55 r²SCAN barriers differed in VASP by 0.04 eV (root mean square; 5% of their mean). Against the RPA at the same structures, 227 barriers differed by 14% of their mean in r²SCAN, 8% in HSE06, 7% in DD-PBE0 and 18% in HISS (root mean squares). On average r²SCAN's were 7% lower, and HISS's 7% higher. The following tests are of the same methods in amorphous In–Ga–Zn oxides, and not in this film. At 34 sites r²SCAN's search was repeated with twice the effort and another seed. Of their 50 lowest barriers, 37 stayed within 0.05 eV. The rest moved by a median of 24%, and three several-fold, mostly as the defect began in another form. At the full cutoff and with opposite finite differences, 12 hops' r²SCAN prefactors moved by 0.08 of a decade (root mean square; 20%), but the harmonic approximation itself wasn't tested. Converged again in cells eight times as large, in r²SCAN at the lower cutoff, 61 barriers moved by 0.10 eV (root mean square; 12% of their mean), and most where the defect rearranges the film widely. Nine more had saddles whose filled level lay over r²SCAN's conduction edge or within 0.3 eV of it, and at least four of those ionised. Even with their electrons kept at the defect, the nine fell by 25% on average (17% in HSE06 at those structures), and two by over 75%.", "lab_check": "Nothing that this method gives for defects in this film has been checked against measurements. Against six measured amorphous oxides with Sn or Mg, HSE06's gaps were on average 31% too narrow, and HISS's and DD-PBE0's 12 and 15% off (root mean squares). What follows is of the same method in oxides of In, Ga and Zn alone. We found no measured barrier or rate that is known to be this defect's, so these values are unchecked. Models of films' anneals and transistors' drift that were built on like calculations have missed their tests against measurements.", "cell": {"atoms": "In28 Sn28 O98", "side_Å": 12.64, "film's_density_g/cm³": 6.7}, "site": "cell 6, site 95 (In2Sn), an O that was chosen at random, apart from its cell's others", "charges": [{"charge": "+1", "start": {"vacant_O_site_in_the_perfect_film": {"its_metals_(and_how_many_O_each_has)": "Sn at 2.00 Å (6 O), In at 2.07 Å (5 O), In at 2.09 Å (6 O)", "Bader_charge_e": -1.27, "electron's_potential_energy_over_the_mean_at_O_eV": -0.23}, "hydrogen_is": "H on metal", "hydrogen": [{"nearest_O_Å": 2.582, "its_metals": "Sn at 1.90 Å (5 O), In at 2.05 Å (4 O)", "Bader_charge_e": -0.45}]}, "search": "36 relaxations at neighbouring places, 21 NEBs and 30 saddles", "hops": [{"hop": "H moves among the metals", "saddles_on_the_way": 2, "H_moves_Å": [1.77], "film's_change": {"furthest_move": "O by 1.88 Å", "move_over_0.5_Å": "5 O and 2 Sn", "bonds_broken": "2 In–O and 4 Sn–O", "bonds_made": "2 In–O and 2 Sn–O"}, "saddle": {"its_unstable_mode_moves_most": "H", "hydrogen": [{"nearest_O_Å": 2.304, "its_metals": "Sn at 1.68 Å (5 O), In at 2.14 Å (5 O)", "Bader_charge_e": -0.33}], "atoms_within_3.5_Å_of_the_moving_H_xyz": "H 0.00 0.00 0.00; Sn -0.19 0.24 -1.65; In 0.62 -1.06 1.75; O 1.53 -1.72 -0.01; O -1.52 -0.67 1.77; O 0.84 1.06 2.05; O -2.16 0.66 -1.09; O 1.11 1.92 -1.40; O -1.04 -1.58 -2.30; Sn -3.01 0.41 0.80; In 0.39 -2.84 -1.34; O 1.53 -0.24 -2.95; O -2.29 2.12 1.44; Sn -0.60 2.30 2.53", "imaginary_wavenumber_cm⁻¹": 39}, "end": {"hydrogen_is": "H on metal", "hydrogen": [{"nearest_O_Å": 2.269, "its_metals": "Sn at 1.76 Å (6 O)", "Bader_charge_e": -0.37}]}, "end_over_the_start_eV": {"r²SCAN": 0.19, "HSE06": 0.25, "DD-PBE0": 0.25, "HISS": 0.34, "HSE06, relaxed": 0.28}, "barrier_eV": {"r²SCAN": 0.46, "HSE06": 0.47, "DD-PBE0": 0.47, "HISS": 0.5}, "barrier's_range_across_methods": {"eV": 0.04, "percent_of_their_mean": 8}, "repeats": [{"method": "r²SCAN in VASP 6.6.1, with its usual PAW potentials (In_d, Sn_d, O and H), at 600 eV and at the same k-point and structures. Where a filled level lies within 0.5 eV of the conduction edge, the lower of a singlet and a triplet is taken. A charged cell's PBEsol start warns of BRMIX, as it begins from neutral atoms.", "barrier_eV": 0.43}], "zero-point_change_eV": 0.0, "rates": {"100 °C": {"prefactor_THz": 0.57, "log10_of_the_rate_per_second": {"r²SCAN": 5.5, "HSE06": 5.4, "DD-PBE0": 5.4, "HISS": 5.0}, "range_in_decades": 0.5, "H's_rate_over_D's": 0.7}, "250 °C": {"prefactor_THz": 0.69, "log10_of_the_rate_per_second": {"r²SCAN": 7.4, "HSE06": 7.3, "DD-PBE0": 7.3, "HISS": 7.0}, "range_in_decades": 0.4, "H's_rate_over_D's": 0.8}, "400 °C": {"prefactor_THz": 0.77, "log10_of_the_rate_per_second": {"r²SCAN": 8.4, "HSE06": 8.4, "DD-PBE0": 8.4, "HISS": 8.1}, "range_in_decades": 0.3, "H's_rate_over_D's": 0.9}}, "notes": ["At the saddle, a run in relaxed HSE06 failed."]}, {"hop": "from H on metal to a hydroxyl", "saddles_on_the_way": 2, "H_moves_Å": [1.27], "film's_change": {"furthest_move": "O by 1.40 Å", "move_over_0.5_Å": "4 O and 2 Sn", "bonds_broken": "2 In–O and 4 Sn–O", "bonds_made": "2 In–O and 1 Sn–O"}, "saddle": {"its_unstable_mode_moves_most": "H", "hydrogen": [{"nearest_O_Å": 1.54, "its_metals": "Sn at 1.83 Å (5 O), In at 2.24 Å (4 O), In at 2.45 Å (5 O)", "Bader_charge_e": -0.18}], "atoms_within_3.5_Å_of_the_moving_H_xyz": "H 0.00 0.00 0.00; O 1.21 -0.50 0.81; Sn -0.97 1.05 -1.15; In -0.55 -1.96 -0.94; In -0.13 -0.05 2.44; O 0.76 0.66 -2.51; O -1.97 -0.74 -1.89; O 0.25 2.74 -0.83; O 1.21 -2.29 -1.91; O -2.29 0.22 2.26; O -2.84 1.49 -0.49; O 0.02 2.05 2.52", "imaginary_wavenumber_cm⁻¹": 671}, "end": {"hydrogen_is": "a hydroxyl", "hydrogen": [{"nearest_O_Å": 0.972, "next_O_Å": 2.77, "between_those_O_Å": 3.41, "nearest_O's_metals": "In at 2.16 Å (5 O), In at 2.24 Å (5 O)", "Bader_charge_e": 0.52}], "trapped_electrons": {"of_the_highest_filled_level": "Sn with 5 O has 22% (and gains 0.85 e)"}}, "end_over_the_start_eV": {"r²SCAN": -0.61, "HSE06": -0.63, "DD-PBE0": -0.6, "HISS": -0.4, "HSE06, relaxed": -0.62}, "barrier_eV": {"r²SCAN": 0.51, "HSE06": 0.54, "DD-PBE0": 0.55, "HISS": 0.71, "HSE06, relaxed": 0.56}, "barrier's_range_across_methods": {"eV": 0.21, "percent_of_their_mean": 36}, "zero-point_change_eV": -0.08, "rates": {"100 °C": {"prefactor_THz": 28.0, "log10_of_the_rate_per_second": {"r²SCAN": 6.6, "HSE06": 6.1, "DD-PBE0": 6.0, "HISS": 3.8, "HSE06, relaxed": 5.8}, "range_in_decades": 2.8, "H's_rate_over_D's": 1.7}, "250 °C": {"prefactor_THz": 17.0, "log10_of_the_rate_per_second": {"r²SCAN": 8.4, "HSE06": 8.0, "DD-PBE0": 7.9, "HISS": 6.3, "HSE06, relaxed": 7.8}, "range_in_decades": 2.0, "H's_rate_over_D's": 1.5}, "400 °C": {"prefactor_THz": 14.0, "log10_of_the_rate_per_second": {"r²SCAN": 9.4, "HSE06": 9.1, "DD-PBE0": 9.0, "HISS": 7.8, "HSE06, relaxed": 8.9}, "range_in_decades": 1.6, "H's_rate_over_D's": 1.4}}, "notes": ["At the end, in r²SCAN, the highest filled level lies over the conduction edge or within 0.3 eV of it, so in a larger cell the band may take its electrons."]}, {"hop": "from H on metal to a hydroxyl", "saddles_on_the_way": 2, "H_moves_Å": [2.46], "film's_change": {"furthest_move": "O by 1.04 Å", "move_over_0.5_Å": "1 O", "bonds_broken": "1 In–O and 2 Sn–O", "bonds_made": "2 In–O"}, "saddle": {"its_unstable_mode_moves_most": "H", "hydrogen": [{"nearest_O_Å": 1.467, "its_metals": "Sn at 1.99 Å (5 O), In at 2.23 Å (5 O)", "Bader_charge_e": 0.0}], "atoms_within_3.5_Å_of_the_moving_H_xyz": "H 0.00 0.00 0.00; O -0.71 -0.04 1.29; Sn 0.49 0.86 -1.73; In 1.48 -0.32 1.64; O -1.49 1.34 -1.29; Sn -2.38 1.12 0.58; O -0.37 -0.99 -2.55; O 2.64 -0.85 -0.11; In 1.22 -2.01 -1.52; O -2.88 -0.70 -0.10; O 1.58 1.78 1.81; In -2.57 -0.33 -2.20; O 1.75 2.52 -1.52; O -1.57 2.79 1.22", "imaginary_wavenumber_cm⁻¹": 1229}, "end": {"hydrogen_is": "a hydroxyl", "hydrogen": [{"nearest_O_Å": 0.976, "next_O_Å": 2.07, "between_those_O_Å": 2.57, "nearest_O's_metals": "Sn at 2.25 Å (6 O), Sn at 2.28 Å (5 O), In at 2.32 Å (5 O)", "Bader_charge_e": 0.59}], "trapped_electrons": {"of_the_highest_filled_level": "Sn with 5 O has 21% (and gains 0.79 e), In with 4 O has 7% (and gains 0.23 e)", "closest_of_those_metals": "Sn–In at 2.81 Å, against 3.03 in the perfect film"}}, "end_over_the_start_eV": {"r²SCAN": -0.45, "HSE06": -0.48, "DD-PBE0": -0.47, "HISS": -0.2, "HSE06, relaxed": -0.5}, "barrier_eV": {"r²SCAN": 1.11, "HSE06": 1.25, "DD-PBE0": 1.27, "HISS": 1.62, "HSE06, relaxed": 1.22}, "barrier's_range_across_methods": {"eV": 0.52, "percent_of_their_mean": 40}, "zero-point_change_eV": -0.13, "rates": {"100 °C": {"prefactor_THz": 16000.0, "log10_of_the_rate_per_second": {"r²SCAN": 1.2, "HSE06": -0.8, "DD-PBE0": -1.0, "HISS": -5.8, "HSE06, relaxed": -0.3}, "range_in_decades": 7.0, "H's_rate_over_D's": 3.0}, "250 °C": {"prefactor_THz": 4700.0, "log10_of_the_rate_per_second": {"r²SCAN": 5.0, "HSE06": 3.6, "DD-PBE0": 3.4, "HISS": 0.0, "HSE06, relaxed": 3.9}, "range_in_decades": 5.0, "H's_rate_over_D's": 1.9}, "400 °C": {"prefactor_THz": 3000.0, "log10_of_the_rate_per_second": {"r²SCAN": 7.2, "HSE06": 6.1, "DD-PBE0": 6.0, "HISS": 3.3, "HSE06, relaxed": 6.4}, "range_in_decades": 3.9, "H's_rate_over_D's": 1.7}}, "notes": ["Its prefactor is unusually large, as the modes are much softer at the saddle. The harmonic rate may be too high, or another of its saddles may limit it."]}]}], "note_on_the_runs": "A run of rough relaxations has up to four, with the time of all and the steps of the longest.", "run_times": ["rough r²SCAN relaxations of a search, in our DFT code, 9 runs (154 atoms): 536 to 2,167 s each on 4 vCPUs (AMD EPYC, Intel Xeon).", "rough r²SCAN bands, with their saddles and descents, in our DFT code, 21 runs (154 atoms): 274 to 7,329 s each on 4 vCPUs (AMD EPYC, Intel Xeon).", "r²SCAN saddle search and single point, in our DFT code, 3 runs (154 atoms): 293 to 675 s each on 8 vCPUs (AMD EPYC, Intel Xeon).", "single points in HSE06, DD-PBE0, HISS, with the search for lower states, in our DFT code, 2 runs (154 atoms): 35 to 38 s each on one H100.", "r²SCAN relaxation and single point, in our DFT code, 3 runs (154 atoms): 226 to 257 s each on 8 vCPUs (AMD EPYC).", "HSE06 relaxation and single point, in our DFT code, 3 runs (154 atoms): 364 to 1,137 s each on 16 vCPUs (AMD EPYC, Intel Xeon).", "the whole cell's rough r²SCAN force constants, by finite differences, in our DFT code, 4 runs (154 atoms): 165 to 211 s each on one H100.", "single points in HSE06, DD-PBE0, HISS, with the search for lower states, in our DFT code, 4 runs (154 atoms): 643 to 805 s each on 16 vCPUs (AMD EPYC, Intel Xeon).", "HSE06 saddle search and single point, in our DFT code, 2 runs (154 atoms): 631 to 1,045 s each on 16 vCPUs (AMD EPYC)."]}